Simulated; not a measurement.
{"formula": "BaCaZnSb2", "space_group": "Cmc2_1", "property": "phonon spectrum", "method": {"name": "harmonic phonons by finite displacements in r²SCAN+rVV10", "program": "The DFT code for the forces and phonopy 4.13 for the interpolation, with our own scripts for the force constants and sums", "known_error": "In our tests of r²SCAN on insulators without moments, the highest optical frequency at Γ, without any longitudinal shift, was typically 1.3% from the measured one (91 crystals) and the entropy at 298 K 1.2% (62), with nine in ten within about 6 and 4%, but one soft polar mode was 30% too low."}, "notes": ["The force constants are from frozen waves at 6 distinct wavevectors, on a superlattice that is at least 9 Å across.", "The LO–TO splitting is from Born charges and ε∞ found by perturbation theory with r²SCAN.", "The optical frequencies at Γ are without the shift of the longitudinal modes.", "On a superlattice under 10 Å across the displacements may be off by 5% or more, since it has few of the long waves on which they rest.", "The sums over the modes are given whether or not the crystal survives to each temperature, and leave out anharmonicity and thermal expansion.", "An instability between the calculated wavevectors could be missed, as could a weak one to a uniform strain.", "The Debye temperature is that of a Debye spectrum with the same mean frequency, and can lie far from the usual one, which rests on the sound waves.", "The dispersion's lines are in the reciprocal axes of the conventional cell, and run from Γ up to the wave that doubles the primitive cell. A point with * is interpolated, which is least sure for the lowest branches, and can make a real mode imaginary. At ζ = 0 the longitudinal modes have their shift for that direction. On a superlattice under 10 Å across, a low mode with * can be off by half or more, as one was in our test of HfVGe.", "Wavevectors q are in the reciprocal axes of the conventional cell. After ≡ comes the shortest equivalent one.", "The values leave out spin–orbit coupling.", "The remaining notes are on the crystal's structure and ground state.", "With spin–orbit coupling a gap in r²SCAN+rVV10 is usually too narrow, so it needn't be nearer the real one than the gap without."], "caution": "The crystal's structure or ground state is in some doubt; see the notes after the results.", "structure": {"cell": {"a": 4.639, "b": 18.239, "c": 7.35}, "sites": [["Ba", "4a", 0, 0.2018, 0], ["Ca", "4a", 0, 0.0165, 0.2797], ["Zn", "4a", 0, 0.4121, 0.1242], ["Sb", "4a", 0, 0.1572, 0.5261], ["Sb", "4a", 0, 0.4409, 0.5009]], "relaxed_in": "r²SCAN+rVV10", "starting_structure": "a guess, made by putting other elements into another crystal's structure, and relaxing or resizing it with learned potentials"}, "values": {"has_imaginary_modes": false, "highest_frequency_cm-1": 233, "optical_frequencies_at_gamma_cm-1": [52, 56, 59, 62, 79, 81, 81, 81, 87, 95, 97, 106, 109, 117, 121, 127, 129, 134, 152, 152, 156, 172, 178, 179, 182, 197, 233], "highest_longitudinal_frequency_at_gamma_cm-1": 233, "frequencies_at_zone_boundary_cm-1": {"q = (1, 0, 0) ≡ (0, 1, 0)": [26, 38, 46, 48, 59, 60, 71, 72, 73, 83, 83, 84, 86, 95, 96, 109, 116, 128, 130, 135, 143, 152, 155, 158, 175, 178, 182, 189, 197, 229], "q = (0, 0, 1/2)": [38, 38, 44, 44, 54, 54, 72, 72, 81, 81, 92, 92, 98, 98, 106, 106, 112, 112, 127, 127, 146, 146, 155, 155, 180, 180, 188, 188, 214, 214], "q = (1, 0, 1/2) ≡ (0, 1, 1/2)": [44, 44, 53, 53, 69, 69, 73, 73, 76, 76, 85, 85, 95, 95, 101, 101, 111, 111, 132, 132, 148, 148, 155, 155, 180, 180, 188, 188, 211, 211], "q = (1/2, 1/2, 1/2)": [46, 46, 66, 66, 70, 70, 78, 78, 82, 82, 90, 90, 107, 107, 117, 117, 122, 122, 128, 128, 140, 140, 141, 141, 180, 180, 194, 194, 197, 197], "q = (1/2, 1/2, 0)": [51, 52, 54, 69, 73, 73, 76, 78, 81, 86, 90, 93, 100, 104, 110, 111, 116, 124, 126, 134, 136, 140, 142, 151, 160, 167, 190, 192, 212, 217]}, "dispersion_cm-1": {"(ζ, 0, 0)": {"ζ = 0": [0, 0, 0, 52, 56, 59, 62, 80, 81, 81, 81, 87, 95, 97, 106, 109, 117, 121, 127, 129, 134, 152, 152, 172, 172, 178, 179, 182, 212, 232], "ζ = 1/2*": [52, 52, 59, 60, 73, 74, 76, 81, 85, 86, 90, 91, 95, 105, 111, 113, 115, 122, 126, 134, 136, 140, 142, 151, 160, 167, 190, 192, 212, 217], "ζ = 1": [26, 38, 46, 48, 59, 60, 71, 72, 73, 83, 83, 84, 86, 95, 96, 109, 116, 128, 130, 135, 143, 152, 155, 158, 175, 178, 182, 189, 197, 229]}, "(0, ζ, 0)": {"ζ = 0": [0, 0, 0, 52, 56, 59, 62, 79, 81, 81, 81, 87, 95, 98, 106, 117, 120, 125, 127, 130, 134, 152, 156, 160, 172, 178, 182, 190, 197, 233], "ζ = 1/2*": [16, 25, 34, 46, 57, 64, 67, 68, 78, 83, 83, 90, 92, 94, 100, 114, 116, 126, 129, 134, 138, 152, 156, 158, 173, 178, 182, 190, 197, 231], "ζ = 1": [26, 38, 46, 48, 59, 60, 71, 72, 73, 83, 83, 84, 86, 95, 96, 109, 116, 128, 130, 135, 143, 152, 155, 158, 175, 178, 182, 189, 197, 229]}, "(0, 0, ζ)": {"ζ = 0": [0, 0, 0, 55, 56, 60, 62, 79, 81, 81, 83, 87, 97, 98, 107, 109, 117, 121, 128, 129, 143, 152, 152, 156, 175, 178, 179, 194, 197, 232], "ζ = 1/4*": [20, 25, 35, 53, 54, 59, 60, 79, 80, 82, 85, 89, 96, 100, 108, 110, 111, 118, 127, 128, 143, 150, 153, 156, 177, 180, 181, 195, 200, 227], "ζ = 1/2": [38, 38, 44, 44, 54, 54, 72, 72, 81, 81, 92, 92, 98, 98, 106, 106, 112, 112, 127, 127, 146, 146, 155, 155, 180, 180, 188, 188, 214, 214]}}, "density_of_states": {"bin_width_cm-1": 20, "percent_of_modes": [0, 2, 10, 15, 17, 14, 13, 9, 5, 9, 5, 1]}, "mean_frequency_cm-1": 115, "mean_frequency_by_element_cm-1": {"Ba": 78, "Ca": 171, "Zn": 117, "Sb": 105}, "debye_temperature_of_the_mean_frequency_K": 221, "widest_gap_cm-1": 0, "zero_point_energy_meV_per_atom": 21.5, "vibrational_free_energy_meV_per_atom": {"50 K": 20, "100 K": 14, "200 K": -13, "298 K": -52, "600 K": -214, "1000 K": -490}, "vibrational_entropy_J_per_K_mol_atoms": {"50 K": 6.7, "100 K": 17.8, "200 K": 32.9, "298 K": 42.4, "600 K": 59.6, "1000 K": 72.2}, "isochoric_heat_capacity_J_per_K_mol_atoms": {"50 K": 11.7, "100 K": 19.6, "200 K": 23.4, "298 K": 24.2, "600 K": 24.8, "1000 K": 24.9}, "isochoric_specific_heat_at_298_K_J_per_g_K": 0.249, "mean_on_site_force_constant_N_per_m": {"Ba": 55, "Ca": 74, "Zn": 59, "Sb": 90}, "rms_displacement_along_one_axis_at_298_K_Å": {"Ba": 0.116, "Ca": 0.106, "Zn": 0.118, "Sb": 0.098}, "rms_displacement_along_one_axis_at_0_K_Å": {"Ba": 0.043, "Ca": 0.053, "Zn": 0.051, "Sb": 0.039}, "rms_displacement_by_axis_at_298_K_Å": {"Ba": {"a": 0.105, "b": 0.102, "c": 0.138}, "Ca": {"a": 0.101, "b": 0.118, "c": 0.098}, "Zn": {"a": 0.105, "b": 0.116, "c": 0.131}, "Sb": {"a": 0.09, "b": 0.096, "c": 0.108}}}, "ground_state": {"method": "r²SCAN+rVV10", "program": "dft", "energy_above_hull_meV_per_atom": 0, "magnetic_order": "none"}, "notes_on_the_results": {"notes": ["The zone's boundary is listed only where a wave doubles the cell. The softest mode there has 62% of its kinetic energy on Sb, 21% on Zn and 11% on Ca, and moves the atoms mostly along c.", "The spectrum has no gap wider than 6 cm⁻¹.", "The remaining notes are on the crystal's structure and ground state.", "In r²SCAN+rVV10, a gap as narrow as this crystal's is often half the real one, or less."]}, "run_times": {"this_property": ["r²SCAN+rVV10 single point (10 atoms, 192 k-points): 51 s on 4 vCPUs (Intel Xeon).", "r²SCAN+rVV10 single point, 80 runs: from 18 s (10 atoms, 192 k-points) to 53 s (20 atoms, 96 k-points) on 16 vCPUs (AMD EPYC), summing to 50 min.", "r²SCAN DFPT permittivity and Born charges with their ground state (10 atoms, 120 k-points, further k-points of its own for the field's response): 79 s on 16 vCPUs (AMD EPYC).", "phonopy, phonon spectrum and thermal properties from given force constants (10 atoms): 2 s on 4 vCPUs (AMD EPYC).", "phonopy, phonon density of states from given force constants (10 atoms): 2 s on 4 vCPUs (AMD EPYC).", "phonopy, phonon dispersion from given force constants (10 atoms): 2 s on 4 vCPUs (AMD EPYC).", "Together these used 14 vCPU-hours."]}}